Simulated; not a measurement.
{"formula": "BaCu4P10", "space_group": "R3m", "property": "Bader charges", "method": {"name": "r²SCAN, with Bader's analysis of the density", "program": "our DFT code", "known_error": "In our tests on over 100 crystals, our DFT code's and VASP's mean charges of an element differed by 0.01 e in the median, and by about 0.3 e at most, in perchlorates, where our DFT code's match a calculation with all the electrons."}, "notes": ["Sites are numbered by element in the order of the structure's list, and are given only where an element's atoms differ by 0.05 e or more.", "A Bader charge is not an oxidation state: in a salt it's usually smaller, and in an alloy it also counts how the atoms share the space.", "Our own script averages the atoms' charges, and gives any maximum of the density on a bond between two like atoms of a non-metal or metalloid to those atoms."], "caution": "The crystal's structure or ground state is in some doubt; see the notes after the results.", "values": {"mean_charges_e": {"Ba": 1.38, "Cu": 0.22, "P": -0.22}, "charges_of_unlike_sites_e": {"Cu1": 0.32, "Cu2": 0.18, "P1": -0.05, "P2": -0.31, "P3": -0.09, "P4": -0.34}, "mean_basin_volumes_Å3": {"Ba": 26.5, "Cu": 14.9, "P": 20.0}}, "structure": {"cell": {"a": 7.417, "c": 17.989}, "sites": [["Ba", "3a", 0, 0, 0], ["Cu", "3a", 0, 0, 0.4749], ["Cu", "9b", 0.21, 0.79, 0.9207], ["P", "3a", 0, 0, 0.6017], ["P", "9b", 0.166, 0.834, 0.8022], ["P", "9b", 0.1709, 0.8291, 0.435], ["P", "9b", 0.1727, 0.8273, 0.312]], "relaxed_in": "r²SCAN", "starting_structure": "a guess, made by putting other elements into another crystal's structure, and relaxing or resizing it with learned potentials"}, "ground_state": {"method": "r²SCAN", "program": "our DFT code", "energy_above_hull_meV_per_atom": 15, "magnetic_order": "none"}, "notes_on_the_results": {"notes": ["The remaining notes are on the crystal's structure and ground state.", "In r²SCAN, a gap as narrow as this crystal's is often half the real one, or less."]}, "run_times": {"this_property": ["Our DFT code, r²SCAN single point with Bader charges (15 atoms, 5×5×5 k-mesh): 30 s on 4 vCPUs (AMD EPYC)."]}}